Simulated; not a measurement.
{"capacitor": "A film of polar (Pca2₁) Hf₀.₅Zr₀.₅O₂ (001), 8 cation planes thick, at the polar bulk's lattice, between O-ended RuO₂(100) electrodes, polarised upwards, with one O moved from the film's outermost layer into the electrode at the top face", "model": "It's a periodic stack at 0 K, which starts as one domain with abrupt, coherent interfaces, though the search may move their outermost anions. One slab of the electrode joins the film's top to the next image's bottom, which shorts the capacitor. The cell's area is 79.2 Å², each plane has 6 of the film's cations, and the electrodes are strained onto it. The alloy is one ordered arrangement, with the same composition in every layer, so its gap can differ from a random alloy's. Unless a change is named, the film starts stoichiometric, with each face ending in half of a plane of O, one for each outermost cation. Polarisation is counted from the cubic fluorite's, with every O kept between its two planes of cations.", "method": "Plane-wave PAW DFT in VASP 6.6.1 at 520 eV, with 2 irreducible k-points, Gaussian smearing of 0.15 eV and no spin. For each face the learned potential PET-MAD proposed structures, from a basin-hopping search of the registry and the outermost atoms' places, at one orientation of the electrode. Where it found several low ones, they were ranked by three DFT steps each, in a film of 6 cation planes whose middle was held as in the bulk. The whole stack's atoms and its third cell vector were then relaxed in r²SCAN+rVV10, with PET-MAD proposing the steps. Every other method is a single point on that structure. In that relaxed stack PET-MAD tried 18 anions to take and 24 places for the atom. After three DFT steps its best starts had -0.56 eV (where the defect left its sort of site), 0.40 eV and 0.00 eV over the one that was relaxed in r²SCAN+rVV10, as a neutral cell. The defect repeats every 79 Å² (1.3×10¹⁴ cm⁻²), with its nearest image 5.2 Å away. A defect can trade electrons with the electrodes, and a charged one is then a sheet of charge, which can cost more than a dilute one would. No atom enters or leaves the cell. Where atoms took each other's sites, the defect is given where it ended. The emptied site is carried with the cation planes beside it. The bands' shifts are those of the electrostatic potential at the cations. A barrier is the distance from the Fermi level to the film's band edge, extrapolated to its outermost cations along the straight line of the electrostatic potential at its middle's atoms, whose slope is the field. In a polar (001) fluorite that line is fitted with a tail from each face, which falls to 31% a plane, so its field is the one that the middle would have without the faces' distortions. r²SCAN+rVV10's edges are those of a crystal that repeats the film's middle, on a Γ-centred mesh and without spin–orbit coupling. A layer's offset is null where it lacks a fifth or more of the bulk's anions. The outermost layer has the O on both sides of the outermost cations.", "known_errors": "Against measurements of which electrode takes more oxygen from Hf₀.₅Zr₀.₅O₂, three of four pairs are in the right order, which just misses our mark. TiN rightly comes before RuO₂, Mo and Pt, but W wrongly comes after Pt, by 0.3 eV (9%). Faces of nearly the same energy can have very different barriers, and the search can miss a lower one. Between HfO₂, Hf₀.₅Zr₀.₅O₂ and ZrO₂ on one electrode, beyond the usual shift between those films, 30% of the barriers differed by over 0.25 eV (14% of their mean), and the worst by 2.5 eV, which can reverse the change on switching. So such a difference may come from the face that was found, and not from the film or electrode.", "numerical_checks": "The relaxation took 10 DFT points, and left a largest force of 0.021 eV/Å. A single point with spin ended with moments of up to 1.32 µB, on Ru, and an energy 1.366 eV a cell lower.", "doubts": ["In the capacitor that it's compared with, spin moves r²SCAN+rVV10's barriers by up to 0.140 eV (3.0% of its gap), and the voltage across the film from -1.591 to -1.704 V (by 7%)."], "the_film's_bulk": {"lattice": "stress-free", "atoms_in_its_cell": 12, "that_cell's_r²SCAN+rVV10_edges_A": [5.245, 5.035, 5.057], "angles_deg": [90.0, 90.0, 90.0], "gaps_eV": {"r²SCAN+rVV10": 4.59, "PBEsol": 4.03, "LDA": 3.97, "RPBE": 4.14, "TASK": 5.33, "HSE06": 5.75}, "the_polar_phase's_r²SCAN+rVV10_polarisation_across_the_film_uC_per_cm2": 54.7, "its_PBEsol_optical_permittivity": 5.22}, "the_electrodes": {"crystal": "rutile RuO₂", "face": "O-ended RuO₂(100)", "r²SCAN+rVV10_bulk_a_b_c_A": [4.474, 4.474, 3.113], "principal_strains_to_fit_the_film_percent": [-1.3, -4.0], "atomic_planes": 15, "atoms_in_its_first_plane": {"O": 6}}, "without_the_defect": {"outcome": "It stays polar, with 64% of the bulk's polarisation across its middle, though at a face it became distorted.", "r²SCAN+rVV10_barriers_at_the_bottom_and_top_eV": {"for_electrons": [3.73, 2.14], "for_holes": [0.85, 2.44]}, "r²SCAN+rVV10_upward_field_MV_per_cm": -9.0}, "r²SCAN+rVV10_surroundings": {"the_emptied_site": {"height_above_the_bottom_cation_plane_A": 18.85, "its_nearest_atoms_before_A": "Ru 2.01; Zr 2.06; Hf 2.10; O 2.47; O 2.63; O 2.70; O 2.72; O 2.73", "and_after_A": "Zr 2.09; O 2.30; O 2.33; Ru 2.43; O 2.52; O 2.56; O 2.65; O 2.65"}, "the_moved_or_added_atom": {"height_above_the_bottom_cation_plane_A": 22.36, "its_nearest_atoms_A": "Ru 1.82; Ru 1.95; O 2.15; O 2.20; O 2.29; O 2.30; O 2.43; Ru 2.65", "Bader_charge_e": -0.66, "depth_past_the_electrode's_first_plane_of_metal_A": 1.99}, "electrons_that_the_electrode's_own_atoms_gain_at_the_bottom_and_top_by_Bader": [0.09, 0.06], "cation_planes_from_the_bottom": {"height_A": [0.0, 2.44, 5.08, 7.61, 10.16, 12.71, 15.27, 17.7], "cations'_offset_above_their_layer's_anions_A": [null, 0.05, 0.16, 0.15, 0.16, 0.15, 0.15, null], "that_offset_in_the_bulk_A": [0.29, 0.29, 0.29, 0.29, 0.29, 0.29, 0.29, 0.29], "states_at_the_Fermi_level_per_eV_and_cation": [0.056, 0.0031, 0.00041, 3e-05, 1.2e-05, 0.00013, 0.0022, 0.043], "cations'_mean_Bader_charge_e": [2.65, 2.67, 2.68, 2.67, 2.67, 2.67, 2.66, 2.62], "that_offset_without_the_defect_A": [null, 0.11, 0.19, 0.19, 0.2, 0.19, 0.18, null], "the_defect's_shift_of_the_bands_against_the_Fermi_level_eV": [-0.08, -0.06, -0.06, -0.1, -0.14, -0.21, -0.24, -0.23]}}, "r²SCAN+rVV10_structure": {"formula": "O156Hf24Zr24Ru30", "cell_A": [[5.245, 0.0, 0.0], [0.005, 15.105, 0.0], [-1.848, 1.175, 32.28]], "only_these_atoms_are_printed": "those within 4.5 Å of the defect", "the_emptied_site_x_y_z_A": [1.67, 3.58, 18.85]}, "run_times": ["r²SCAN+rVV10 relaxation of the film's bulk crystal in VASP (12 atoms): 974 s on 32 vCPUs (AMD EPYC).", "r²SCAN+rVV10, PBEsol, LDA, RPBE, TASK band edges of the film's bulk crystal in VASP (12 atoms): 110 s on 32 vCPUs (AMD EPYC).", "HSE06 band edges of the film's bulk crystal in VASP (12 atoms): 2,856 s on 32 vCPUs (AMD EPYC).", "r²SCAN+rVV10 Berry phases and PBEsol optical permittivity of the film's bulk crystal in VASP (12 atoms): 1,084 s on 32 vCPUs (AMD EPYC).", "r²SCAN+rVV10 relaxation of an electrode's bulk crystal in VASP (6 atoms): 665 s on 16 vCPUs (AMD EPYC).", "search for an interface's structure with the learned potential PET-MAD, 2 runs (162 atoms): 1,015 to 1,305 s each on 32 vCPUs (AMD EPYC).", "first relaxation of a capacitor with the learned potential PET-MAD, 8 runs (198 to 234 atoms): 19 to 27 s each on 8 vCPUs (AMD EPYC, Intel Xeon).", "r²SCAN+rVV10 relaxation of a capacitor in VASP, with steps from PET-MAD, 14 runs (198 to 234 atoms): 2,945 to 11,093 s each on 32 vCPUs (AMD EPYC, Intel Xeon).", "search for a defect's site with the learned potential PET-MAD, 2 runs (234 atoms): 397 to 581 s each on 32 vCPUs (AMD EPYC).", "r²SCAN+rVV10 single point of a capacitor in VASP, with Bader charges by critic2, 2 runs (234 atoms): 2,506 to 3,921 s each on 32 vCPUs (AMD EPYC).", "PBEsol, LDA, RPBE single points of a capacitor in VASP, 2 runs (234 atoms): 1,824 to 1,886 s each on 32 vCPUs (Intel Xeon).", "PBEsol single point of a capacitor in VASP, 2 runs (234 atoms): 2,729 to 3,593 s each on 32 vCPUs (AMD EPYC, Intel Xeon).", "r²SCAN+rVV10 single point of a capacitor with spin in VASP, 2 runs (234 atoms): 3,816 to 4,311 s each on 32 vCPUs (AMD EPYC).", "TASK single point of a capacitor in VASP (234 atoms): 2,730 s on 32 vCPUs (AMD EPYC).", "r²SCAN+rVV10 band edges and Berry phase of a crystal that repeats the film's middle in VASP (12 atoms): 71 s on 32 vCPUs (Intel Xeon)."]}